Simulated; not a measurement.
{"material": "Pm-3m Pd₃Sn(110) on Fd-3m ZnAl₂O₄(110)", "family": "metals on semiconductors and insulators", "design": {"substrate": "ZnAl2O4", "film": "Pd3Sn", "fit": 1}, "method": "One abrupt interface between two stoichiometric slabs in vacuum, at 0 K, with the film strained to the substrate. Indices are on the axes of each space group's standard setting. Each crystal was relaxed beforehand in r²SCAN+rVV10 in VASP. The learned potential PET-MAD ranked its faces and endings, and with D3 chose the arrangement, and but for magnetic metals and some other magnets set the film's thinning and inner displacements and each slab's far face, which DFT holds as they are. r²SCAN+rVV10 in our DFT code (PAW, 480 eV, dipole correction) relaxed up to 6 Å on each side of the interface, and the same atoms of each slab alone, for up to three pairs of endings. The values are those of the pair with the highest work of separation less the cost of its two cuts, which is the potential's less what the bare slabs gain in DFT. Band edges are those of the unstrained bulk crystals in HSE06, plus any spin–orbit shift from r²SCAN in VASP, lined up by the atoms' potentials in each slab's middle, and followed to the interface along any field there.", "check_against_measurements": {"summary": "The barriers were compared with published measurements on 249 pairs, whatever face was measured and with a pair's two barriers related by its measured gap, and were 0.45 eV off for electrons and 0.53 for holes (root mean square), with the largest misses on wide gaps. Their differences between two substrates under one metal beat predicting none, though for electrons only narrowly without the gaps of over 5 eV, but those between two metals on one substrate didn't: they were 0.44 eV off against 0.38, though 70% of those measured at 0.2 eV or more had the right sign. The works were compared with those of 62 pairs, mostly from liquid drops on ceramics or glass and then raised by 28% (the median by which the solid metals' calculated surface energies exceed their liquids' measured surface tensions), and were 0.76 J/m² too high on average, most of all on nitrides, SiC and diamond, and their differences were worse than predicting none (1.04 against 0.54 J/m²). The dipole is unchecked. Where two metals' barriers were calculated to differ by 0.65 eV or more, the measured difference was typically a third of that, so a ranking of metals is the calculation's, and may not hold in real contacts. The 25 electron barriers that were calculated at 0.6 eV or less, with 1.5 eV or more for holes, were 0.5 eV too low on average. About a fifth of the library was added after this comparison: most of its magnets, ordered alloys and semimetals, every crystal of over 24 atoms, and those with Pr, Nd or a noble gas. Eleven electron barriers with those metals, seven of them Cr's, were then 0.77 eV off, or 0.43 without Cr on BN, which was 2.2 eV too low. Three more were stopped unfinished.", "properties": {"electron barrier": {"bar": "missed, with an error in a change of substrate of 0.63 eV, against a bar of 0.40 and 1.31 for predicting no change", "least_change_taken_as_resolved": "0.65 eV"}, "hole barrier": {"bar": "missed, with an error in a change of substrate of 0.80 eV, against a bar of 0.40 and 1.71 for predicting no change", "least_change_taken_as_resolved": "0.8 eV"}}, "failed": {"a barrier's change between two metals on one substrate": "an error of 0.44 eV, against a bar of 0.40 and 0.38 for predicting no change", "work of separation": "an error in a change of 1.04 J/m², against a bar of 0.45 and 0.54 for predicting no change"}}, "known_limit": "Against measurements of liquid metals on crystals with a gap, this method's works of separation did worse than predicting no change. They are those of ideal, clean faces, and can be many times the measured ones, above all on diamond, SiC and nitrides. Our DFT code often warns that a k-mesh, which is shifted off Γ, lacks the crystal's symmetry. For 107 bulk crystals with that warning, the HSE06 gaps were within 0.1 eV of VASP's. Its effect on the slabs is untested.", "warnings": ["Nothing tests how far the two crystals would react in time, or whether this interface could be grown. Other faces, endings or oxygen contents can give very different values."], "caution": "Some of these results are doubtful; see the notes after them.", "substrate": {"formula": "ZnAl2O4", "space_group": "Fd-3m", "lattice_lengths_A": [8.061, 8.061, 8.061], "face": "(110)", "cells_in_the_ending": 1, "outer_planes_before_relaxing": "AlO, O at 0.3 Å, Zn₂Al₂O₄ at 1.6 Å, Al₂O₂ at 2.9 Å (the cut goes through a plane of Al₂O₂, and leaves it partly filled, with AlO)", "on_the_relaxed_bare_face": "each element's outermost atom lies at a depth of 0.0 Å for O, 0.5 Å for Al and 1.3 Å for Zn", "hse06_gap_eV": 6.04, "r2scan_rvv10_gap_without_spin_orbit_coupling_eV": 4.76, "spin_orbit_coupling_included": true, "bare_ionisation_energy_eV": 8.57, "bare_electron_affinity_eV": 2.53}, "film": {"formula": "Pd3Sn", "space_group": "Pm-3m", "lattice_lengths_A": [3.993, 3.993, 3.993], "face": "(110)", "cells_in_the_ending": 1, "outer_planes_before_relaxing": "Pd, PdSn at 1.4 Å, Pd₂ at 2.8 Å (the cut goes through a plane of Pd₂, and leaves it partly filled, with Pd)", "on_the_relaxed_bare_face": "each element's outermost atom lies at a depth of 0.0 Å for Pd and 1.1 Å for Sn", "note": "The lattice lengths are the unstrained crystal's, and the bare levels the strained film's.", "bare_work_function_eV": 4.31}, "fit": "2 cells of Pd₃Sn(110) on 1 of ZnAl₂O₄(110), with [1-10] along [1-10], in 45.9 Å² and 138 atoms; the film is strained by +0.9% and +0.9% in the plane and −0.6% along its normal", "values": {"electron_barrier_eV": 2.53, "hole_barrier_eV": 3.51, "work_of_separation_J_per_m2": 1.43, "shortest_distance_across_A": 2.18, "interface_dipole_eV": -0.74}, "standard_errors": {"work_of_separation_J_per_m2": 0.1, "electron_barrier_eV": 0.02, "hole_barrier_eV": 0.02, "interface_dipole_eV": 0.01, "shortest_distance_across_A": 0.04}, "definitions": {"electron_barrier_eV": "The substrate's conduction edge less the Fermi level.", "hole_barrier_eV": "The Fermi level less the substrate's valence edge.", "work_of_separation_J_per_m2": "The energy to part the interface into two relaxed slabs, with the film still strained.", "shortest_distance_across_A": "The shortest distance between an atom of the substrate and one of the film.", "interface_dipole_eV": "How far joining raises the film's levels against the substrate's, from where a common vacuum level puts them.", "standard_errors": "Rough allowances for tied endings, a field in a slab, charge in r²SCAN's bands or a semimetal's gap on the k-mesh. They aren't statistical, and leave out the method's own error."}, "search": ["the learned potential PET-MAD, with D3's dispersion, relaxed 30 placings of 3 pairs of endings, and has a work of separation of 1.57 J/m² for this one", "ZnAl₂O₄ ends, before relaxing and in one cell of its face, in AlO, O at 0.3 Å, Zn₂Al₂O₄ at 1.6 Å, Al₂O₂ at 2.9 Å (the cut goes through a plane of Al₂O₂, and leaves it partly filled, with AlO)", "Pd₃Sn ends, before relaxing and in one cell of its face, in Pd, PdSn at 1.4 Å, Pd₂ at 2.8 Å (the cut goes through a plane of Pd₂, and leaves it partly filled, with Pd)"], "other_endings": ["in the same DFT with Pd₃Sn ending in Pd₂, PdSn at 1.4 Å, Pd₂ at 2.8 Å, which ranks 0.02 J/m² behind: electron barrier 2.56 eV, hole barrier 3.47 eV, dipole −0.77 eV and work of separation 1.23 J/m², with a bare work function of 4.32 eV for Pd₃Sn and Pd–O nearest across (its joined cell's furthest atom, of O, moved 0.33 Å)", "in the same DFT with Pd₃Sn ending in PdSn, Pd₂ at 1.4 Å, PdSn at 2.8 Å, which ranks 0.32 J/m² behind: electron barrier 2.55 eV, hole barrier 3.49 eV, dipole −0.51 eV and work of separation 0.93 J/m², with a bare work function of 4.57 eV for Pd₃Sn and Sn–O nearest across (its joined cell's furthest atom, of O, moved 0.51 Å)", "another pair of endings ties with the first, in this ranking or in the potential's alone, so its values could have come first"], "bonding": "shortest distance across 2.18 Å (Sn–O, the film's atom first); contacts within 1.17 times their covalent radii and 0.7 Å of both atoms' shortest: Sn–O 2.2 per nm² at 2.18 Å, Pd–O 4.4 per nm² at 2.37–2.38 Å, Pd–Zn 4.4 per nm² at 2.67–2.85 Å, Pd–Al 6.5 per nm² at 2.74–2.97 Å", "structure": {"cell_A": [[5.7, 0.0, 0.0], [0.0, 8.061, 0.0], [0.0, 0.0, 48.0]], "symbols": "O Al O Zn Zn Al Al O O O O O O Al Al O O Zn Zn Al Al O O O O O O Al Al O O Zn Zn Al Al O O O O O O Al Al O O Zn Zn Al Al O O O O O O Al Al O O Zn Zn Al Al O O O O O O Al Al O O Zn Zn Al Al O O O O O O Al Al O O Zn Zn Al Al O O O O O Al O Pd Pd Sn Pd Pd Pd Sn Pd Pd Pd Sn Pd Pd Pd Sn Pd Pd Pd Sn Pd Pd Pd Sn Pd Pd Pd Sn Pd Pd Pd Sn Pd Pd Pd Sn Pd Pd Pd Sn Pd", "substrate_atoms": 98, "positions_from_the_learned_potential_A": [[2.87, 4.61, 6.87], [2.85, 3.01, 7.4], [2.85, 1.2, 7.35], [2.85, 5.99, 8.17], [5.7, 3.91, 8.76], [1.57, 0.88, 8.69], [4.13, 0.88, 8.7], [4.17, 2.83, 8.63], [4.33, 7.19, 8.62], [1.53, 2.83, 8.62], [1.37, 7.19, 8.62], [2.85, 1.16, 9.97], [0.0, 0.92, 9.68], [0.0, 7.0, 9.82], [2.85, 3.04, 10.09], [2.85, 4.9, 10.13], [0.0, 5.15, 10.13], [5.7, 1.97, 11.39], [2.85, 7.97, 11.47], [4.26, 5.07, 11.4], [1.44, 5.07, 11.4], [1.24, 6.94, 11.41], [1.56, 3.13, 11.44], [4.46, 6.94, 11.41], [4.14, 3.14, 11.44], [0.0, 5.15, 12.67], [2.85, 4.92, 12.67], [2.85, 3.02, 12.83], [0.0, 7.05, 12.83], [0.0, 0.89, 13.0], [2.85, 1.12, 13.0], [2.85, 6.05, 14.26], [0.0, 4.03, 14.26], [1.42, 1.01, 14.26], [4.28, 1.01, 14.26], [4.11, 2.91, 14.26], [4.44, 7.17, 14.26], [1.59, 2.91, 14.26], [1.26, 7.17, 14.26], [2.85, 1.12, 15.52], [0.0, 0.89, 15.52], [0.0, 7.05, 15.68], [2.85, 3.02, 15.68], [2.85, 4.92, 15.85], [0.0, 5.15, 15.85], [0.0, 2.02, 17.11], [2.85, 0.0, 17.11], [4.28, 5.04, 17.11], [1.42, 5.04, 17.11], [1.26, 6.94, 17.11], [1.59, 3.14, 17.11], [4.44, 6.94, 17.11], [4.11, 3.14, 17.11], [0.0, 5.15, 18.37], [2.85, 4.92, 18.37], [2.85, 3.02, 18.53], [0.0, 7.05, 18.53], [0.0, 0.89, 18.7], [2.85, 1.12, 18.7], [2.85, 6.05, 19.96], [0.0, 4.03, 19.96], [1.42, 1.01, 19.96], [4.28, 1.01, 19.96], [4.11, 2.91, 19.96], [4.44, 7.17, 19.96], [1.59, 2.91, 19.96], [1.26, 7.17, 19.96], [2.85, 1.12, 21.22], [0.0, 0.89, 21.22], [0.0, 7.05, 21.38], [2.85, 3.02, 21.38], [2.85, 4.92, 21.55], [0.0, 5.15, 21.55], [5.7, 2.02, 22.8], [2.85, 7.98, 22.72], [4.28, 5.04, 22.81], [1.42, 5.04, 22.81], [1.25, 6.93, 22.82], [1.57, 3.14, 22.79], [4.45, 6.93, 22.81], [4.12, 3.14, 22.79], [0.0, 5.12, 24.12], [2.85, 4.92, 24.09], [2.85, 3.05, 24.17], [0.0, 7.0, 24.29], [0.0, 0.92, 24.46], [2.86, 1.15, 24.24], [2.84, 6.03, 25.75], [0.01, 4.13, 25.8], [1.53, 0.93, 25.5], [4.19, 0.94, 25.49], [4.14, 2.88, 25.59], [4.36, 7.2, 25.56], [1.54, 2.82, 25.61], [1.32, 7.21, 25.59], [2.9, 1.08, 26.8], [2.89, 2.92, 26.97], [2.62, 4.7, 27.15], [5.61, 6.48, 41.13], [4.03, 4.47, 39.87], [1.23, 4.47, 40.0], [2.54, 6.48, 38.67], [5.42, 6.48, 38.5], [1.21, 4.47, 37.19], [4.01, 4.47, 37.17], [5.47, 6.48, 35.8], [2.62, 6.48, 35.8], [4.04, 4.47, 34.39], [1.19, 4.47, 34.39], [2.62, 6.48, 33.0], [5.47, 6.49, 33.01], [1.18, 4.46, 31.62], [4.01, 4.44, 31.59], [5.42, 6.51, 30.28], [2.6, 6.42, 30.2], [4.17, 4.45, 28.82], [1.16, 4.66, 28.79], [5.56, 6.46, 27.45], [5.61, 2.45, 41.13], [4.03, 0.44, 39.87], [1.23, 0.44, 40.0], [2.54, 2.45, 38.67], [5.42, 2.45, 38.5], [1.21, 0.44, 37.19], [4.01, 0.44, 37.17], [5.47, 2.45, 35.8], [2.62, 2.45, 35.8], [4.04, 0.44, 34.39], [1.19, 0.44, 34.39], [2.68, 2.46, 32.93], [5.52, 2.45, 33.06], [1.23, 0.46, 31.62], [4.02, 0.44, 31.59], [5.33, 2.43, 30.37], [2.42, 2.54, 29.89], [3.96, 0.41, 28.87], [1.18, 0.27, 28.91], [0.06, 2.34, 27.77]], "relaxed_positions_A": [[2.87, 4.61, 6.87], [2.85, 3.01, 7.4], [2.85, 1.2, 7.35], [2.85, 5.99, 8.17], [5.7, 3.91, 8.76], [1.57, 0.88, 8.69], [4.13, 0.88, 8.7], [4.17, 2.83, 8.63], [4.33, 7.19, 8.62], [1.53, 2.83, 8.62], [1.37, 7.19, 8.62], [2.85, 1.16, 9.97], [0.0, 0.92, 9.68], [0.0, 7.0, 9.82], [2.85, 3.04, 10.09], [2.85, 4.9, 10.13], [0.0, 5.15, 10.13], [5.7, 1.97, 11.39], [2.85, 7.97, 11.47], [4.26, 5.07, 11.4], [1.44, 5.07, 11.4], [1.24, 6.94, 11.41], [1.56, 3.13, 11.44], [4.46, 6.94, 11.41], [4.14, 3.14, 11.44], [0.0, 5.15, 12.67], [2.85, 4.92, 12.67], [2.85, 3.02, 12.83], [0.0, 7.05, 12.83], [0.0, 0.89, 13.0], [2.85, 1.12, 13.0], [2.85, 6.05, 14.26], [0.0, 4.03, 14.26], [1.42, 1.01, 14.26], [4.28, 1.01, 14.26], [4.11, 2.91, 14.26], [4.44, 7.17, 14.26], [1.59, 2.91, 14.26], [1.26, 7.17, 14.26], [2.85, 1.12, 15.52], [0.0, 0.89, 15.52], [0.0, 7.05, 15.68], [2.85, 3.02, 15.68], [2.85, 4.92, 15.85], [0.0, 5.15, 15.85], [0.0, 2.02, 17.11], [2.85, 0.0, 17.11], [4.28, 5.04, 17.11], [1.42, 5.04, 17.11], [1.26, 6.94, 17.11], [1.59, 3.14, 17.11], [4.44, 6.94, 17.11], [4.11, 3.14, 17.11], [0.0, 5.15, 18.37], [2.85, 4.92, 18.37], [2.85, 3.02, 18.53], [0.0, 7.05, 18.53], [0.0, 0.89, 18.7], [2.85, 1.12, 18.7], [2.85, 6.05, 19.96], [0.0, 4.03, 19.96], [1.42, 1.01, 19.96], [4.28, 1.01, 19.96], [4.11, 2.91, 19.96], [4.44, 7.17, 19.96], [1.59, 2.91, 19.96], [1.26, 7.17, 19.96], [2.85, 1.12, 21.22], [0.0, 0.89, 21.22], [0.0, 7.05, 21.38], [2.85, 3.02, 21.38], [2.85, 4.92, 21.55], [0.0, 5.15, 21.55], [5.69, 2.02, 22.82], [2.85, 7.98, 22.73], [4.27, 5.04, 22.82], [1.42, 5.04, 22.82], [1.24, 6.93, 22.81], [1.57, 3.14, 22.79], [4.45, 6.92, 22.81], [4.12, 3.14, 22.79], [-0.0, 5.12, 24.13], [2.84, 4.92, 24.08], [2.84, 3.05, 24.18], [-0.01, 7.0, 24.3], [-0.01, 0.91, 24.46], [2.85, 1.15, 24.24], [2.83, 6.03, 25.77], [0.0, 4.13, 25.84], [1.52, 0.93, 25.5], [4.18, 0.94, 25.5], [4.13, 2.88, 25.58], [4.35, 7.2, 25.56], [1.53, 2.82, 25.61], [1.3, 7.21, 25.59], [2.88, 1.08, 26.8], [2.9, 2.93, 26.97], [2.57, 4.69, 27.13], [5.66, 6.49, 41.17], [4.08, 4.47, 39.91], [1.28, 4.47, 40.03], [2.59, 6.49, 38.71], [5.46, 6.49, 38.53], [1.25, 4.47, 37.23], [4.06, 4.47, 37.21], [5.51, 6.49, 35.83], [2.66, 6.49, 35.83], [4.08, 4.47, 34.43], [1.23, 4.47, 34.43], [2.65, 6.47, 33.05], [5.49, 6.49, 33.04], [1.22, 4.46, 31.63], [4.07, 4.46, 31.63], [5.48, 6.53, 30.28], [2.68, 6.42, 30.23], [4.23, 4.44, 28.83], [1.2, 4.68, 28.82], [5.58, 6.48, 27.46], [5.66, 2.46, 41.17], [4.08, 0.44, 39.91], [1.28, 0.44, 40.03], [2.59, 2.46, 38.71], [5.46, 2.46, 38.53], [1.25, 0.44, 37.23], [4.06, 0.44, 37.21], [5.51, 2.46, 35.83], [2.66, 2.46, 35.83], [4.08, 0.44, 34.43], [1.23, 0.44, 34.43], [2.74, 2.47, 32.94], [5.58, 2.45, 33.11], [1.29, 0.46, 31.65], [4.06, 0.44, 31.65], [5.36, 2.42, 30.42], [2.47, 2.55, 29.89], [4.03, 0.44, 28.9], [1.25, 0.27, 28.95], [0.11, 2.34, 27.82]], "largest_force_eV_per_A": 0.071}, "notes_on_the_results": {"warnings": ["ZnAl₂O₄'s bare levels, and so the dipole, are those of its partly filled plane, and may be far from a real surface's. So may the line-up, where the crystals hardly bond."]}, "run_times": ["structure search with the learned potential PET-MAD and D3 (138 atoms): 445 s on 16 vCPUs (AMD EPYC).", "r²SCAN+rVV10 potentials and edges of a bulk crystal in our DFT code (14 atoms): 7 s on 16 vCPUs (AMD EPYC).", "HSE06 band edges of a bulk crystal in our DFT code (14 atoms): 9 s on 16 vCPUs (AMD EPYC).", "r²SCAN+rVV10 relaxation of a slab in our DFT code, 7 runs (40 to 138 atoms): 35 to 846 s each on 16 vCPUs (AMD EPYC, Intel Xeon).", "r²SCAN+rVV10 single point of a slab in our DFT code, 7 runs (40 to 138 atoms): 48 to 607 s each on 16 vCPUs (AMD EPYC, Intel Xeon)."]}